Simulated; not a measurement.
{"title": "Ordered monolayers of R–PO(OH)₂ (R = pentafluorophenyl) on bare W(110)", "method": "Plane-wave PAW DFT in VASP 6.6.1, at 0 K with no vibrations. rev-vdW-DF2 relaxed the structures, and r²SCAN+rVV10, optB88-vdW and BEEF-vdW are single points on those. The three vdW-DFs use VASP's recommended PAW datasets at 500 eV, and r²SCAN+rVV10 harder ones at 600 eV. The single points have real-space projectors, a dipole correction and on a metal a finer mesh of k-points than the relaxations. Smearing is Gaussian, of 0.15 eV on a metal and otherwise 0.03, and energies are extrapolated to none. At each density, rigid molecules with extended chains were packed from random starts, the learned potential PET-MAD-S with D3 relaxed and varied the best of those, and DFT relaxed the lowest few. The free molecule is the lowest of up to four conformers, with its chain extended. A second search on the potential began from the lowest arrangements of the heads and their protons that it had found with ethyl tails. Where a layer seemed to lie too high it had a further start, which was built from a like layer with another tail or on a like face, or came from a longer search on the potential. Further searches started with a ring lying flat on the face, and at each density also with an upright molecule beside it. That one had to stay bound to the face.", "known_errors": "This kind of calculation missed our marks against measured monolayers, each of which was compared at its measured density, or else at the one with the lowest energy per molecule. For 33 layers the change of work function was off by 0.5 to 0.6 eV (69 to 87%, by the functional), mostly too negative, which is about as poor as guessing one value. Only 8 of those were measured from a clean face, and there rev-vdW-DF2 was off by 0.4 eV (56%). The tilts of 22 were off by 23° (109%), mostly too large. The thicknesses of 13 were off by 18%, and the densities of 18 by 19%, both mostly too small. The energies are unchecked. A second, harder search of 55 random layers found a packing over 0.1 eV lower for 3 of them, by up to 0.3 eV (16%). It moved their changes of work function, which depend strongly on the packing, by about 0.14 eV (12%) on average, and by up to 1.6 eV. Finer k-points moved 16 layers' energies by at most 0.02 eV (0.3% on average). The layer is a perfect crystal with at most three molecules in its cell, on a flat face. So small a cell can space the heads unevenly, which overstates a layer's crowding. A real layer has disordered chains, domains and pinholes, and may rebuild the face, as thiolates do on Cu, Ag and Au by binding adatoms. The search started from the stated form of the head, with acidic protons free to move, so another form may be lower. No barrier to forming the layer, or to its falling apart, was calculated. The energies leave out the entropy that a gas loses on binding, and any solvent, so they don't by themselves say which density forms. ", "face": {"name": "bare W(110)", "made": "The slab was cut from the bulk crystal, with 4 atomic layers. The lowest 2 are held at the bulk's places. It keeps the lattice constants of r²SCAN+rVV10, and was relaxed again in each layer's own cell."}, "molecule": {"formula": "C₆H₂F₅O₃P", "smiles": "OP(=O)(O)c1c(F)c(F)c(F)c(F)c1F", "R": "pentafluorophenyl"}, "equation": "R–PO(OH)₂ → RPO₃H* + ½ H₂", "notation": "* marks what is on the face, and a negative energy is downhill from the clean face and the gas. A tilt is from the face's normal, and the thickness runs from the clean face's highest atom to each molecule's highest, both other than H, and is averaged over the cell's molecules. The change of work function is that of the vacuum level over the face, against that under the slab.", "layers": [{"molecules_per_nm²": 4.04, "area_per_molecule_Å²": 24.7, "molecules_in_the_cell": 2, "k_points": "4×9", "energy_of_the_equation_per_molecule_eV": {"rev-vdW-DF2": -3.13, "r²SCAN+rVV10": -3.44, "optB88-vdW": -3.4, "BEEF-vdW": -2.53}, "energy_per_area_in_rev-vdW-DF2_eV_per_nm²": -12.6, "change_of_work_function_eV": {"rev-vdW-DF2": -1.12, "r²SCAN+rVV10": -1.32, "optB88-vdW": -1.07, "BEEF-vdW": -0.98}, "work_function_of_the_clean_slab_eV": {"rev-vdW-DF2": 5.07, "r²SCAN+rVV10": 5.02, "optB88-vdW": 5.07, "BEEF-vdW": 5.07}, "tilt_of_each_tail_degrees": [9, 4], "thickness_Å": 8.7, "each_molecule's_bonds_to_the_face_Å": ["O–W 2.14, O–W 2.23, O–W 2.43", "O–W 2.18, O–W 2.23, O–W 2.41"], "packings_relaxed_with_the_potential": 238, "DFT's_other_packings_above_it_eV_per_molecule": [0.01, 0.04]}, {"molecules_per_nm²": 3.54, "area_per_molecule_Å²": 28.3, "molecules_in_the_cell": 2, "k_points": "4×8", "energy_of_the_equation_per_molecule_eV": {"rev-vdW-DF2": -2.99, "r²SCAN+rVV10": -3.22, "optB88-vdW": -3.24, "BEEF-vdW": -2.58}, "energy_per_area_in_rev-vdW-DF2_eV_per_nm²": -10.6, "change_of_work_function_eV": {"rev-vdW-DF2": -1.17, "r²SCAN+rVV10": -1.4, "optB88-vdW": -1.11, "BEEF-vdW": -1.03}, "work_function_of_the_clean_slab_eV": {"rev-vdW-DF2": 5.07, "r²SCAN+rVV10": 5.02, "optB88-vdW": 5.06, "BEEF-vdW": 5.07}, "tilt_of_each_tail_degrees": [9, 5], "thickness_Å": 8.7, "each_molecule's_bonds_to_the_face_Å": ["O–W 2.16, O–W 2.16, O–W 2.35", "O–W 2.22, O–W 2.27, O–W 2.43"], "packings_relaxed_with_the_potential": 240, "DFT's_other_packings_above_it_eV_per_molecule": [0.0, 0.0, 0.0]}, {"molecules_per_nm²": 2.83, "area_per_molecule_Å²": 35.3, "molecules_in_the_cell": 2, "k_points": "5×5", "energy_of_the_equation_per_molecule_eV": {"rev-vdW-DF2": -3.58, "r²SCAN+rVV10": -3.97, "optB88-vdW": -3.62, "BEEF-vdW": -2.61}, "energy_per_area_in_rev-vdW-DF2_eV_per_nm²": -10.1, "change_of_work_function_eV": {"rev-vdW-DF2": 0.01, "r²SCAN+rVV10": -0.11, "optB88-vdW": 0.09, "BEEF-vdW": 0.18}, "work_function_of_the_clean_slab_eV": {"rev-vdW-DF2": 5.06, "r²SCAN+rVV10": 5.01, "optB88-vdW": 5.06, "BEEF-vdW": 5.06}, "tilt_of_each_tail_degrees": [97, 7], "thickness_Å": 6.5, "each_molecule's_bonds_to_the_face_Å": ["O–W 2.09, C–W 2.14, C–W 2.16, C–W 2.17, C–W 2.28, F–W 2.32, F–W 2.33, C–W 2.37, C–W 2.38, C–W 2.48, C–W 2.48, C–W 2.49, C–W 2.51, F–W 2.58, C–W 2.80", "O–W 2.06, O–W 2.07, O–W 2.17"], "packings_relaxed_with_the_potential": 224, "doubts": ["Some of these results are doubtful; see the notes after them."], "notes_on_the_results": {"doubts": ["A ring has leant over, and binds the metal through its own carbons, so its values are unlike an upright layer's, which in BEEF-vdW is often the lower.", "A proton has passed between the cell's heads, which hold 0 and 2 acidic H, so the equation gives only their average form."]}}], "between_the_densities": {"molecules_per_nm²_with_the_lowest_energy_per_molecule": {"rev-vdW-DF2": 2.83, "r²SCAN+rVV10": 2.83, "optB88-vdW": 2.83, "BEEF-vdW": 2.83}, "one_density_is_within_0.05_eV_of_the_lowest_in_every_method": true, "energy_of_each_added_molecule_eV": {"from 2.83 to 3.54 per nm²": {"rev-vdW-DF2": -0.6, "r²SCAN+rVV10": -0.2, "optB88-vdW": -1.7, "BEEF-vdW": -2.5}, "from 3.54 to 4.04 per nm²": {"rev-vdW-DF2": -4.1, "r²SCAN+rVV10": -5.0, "optB88-vdW": -4.5, "BEEF-vdW": -2.2}}, "note": "An added molecule's energy is a small difference between two layers, which magnifies their errors several times."}, "structure_of_one_layer": {"molecules_per_nm²": 3.54, "cell_Å": [[-10.951, 0.0, 0.0], [-0.913, -5.162, 0.0], [0.0, 0.0, 36.0]], "atoms_Å": ["W -9.13 -1.29 1.00 held", "W -8.21 0.00 3.24 held", "W -8.20 -3.88 5.49", "W -7.31 -2.58 7.73", "W -6.39 -1.29 1.00 held", "W -5.48 0.00 3.24 held", "W -5.47 -3.88 5.50", "W -4.57 -2.58 7.61", "W -8.21 -3.87 1.00 held", "W -7.30 -2.58 3.24 held", "W -6.40 -1.28 5.49", "W -5.45 -0.03 7.69", "W -3.65 -1.29 1.00 held", "W -2.74 0.00 3.24 held", "W -2.73 -3.88 5.49", "W -1.84 -2.57 7.73", "W -5.48 -3.87 1.00 held", "W -4.56 -2.58 3.24 held", "W -3.65 -1.30 5.49", "W -2.73 0.02 7.78", "W -0.91 -1.29 1.00 held", "W 0.00 0.00 3.24 held", "W -10.95 -3.87 5.49", "W -10.04 -2.57 7.59", "W -2.74 -3.87 1.00 held", "W -1.83 -2.58 3.24 held", "W -0.93 -1.28 5.48", "W 0.03 -0.02 7.65", "W -10.95 -3.87 1.00 held", "W -10.04 -2.58 3.24 held", "W -9.12 -1.29 5.48", "W -8.21 0.02 7.71", "O -3.39 -4.93 9.91", "P -2.16 -4.18 10.37", "O -1.88 -2.76 9.88", "O -0.89 -5.13 10.01", "C -2.21 -4.06 12.18", "C -1.22 -3.32 12.83", "F -0.17 -2.81 12.13", "C -1.24 -3.09 14.20", "F -0.27 -2.36 14.80", "C -2.27 -3.63 14.97", "F -2.31 -3.42 16.30", "C -3.26 -4.39 14.35", "F -4.26 -4.92 15.09", "C -3.22 -4.60 12.98", "F -4.22 -5.35 12.45", "H 0.05 -4.84 10.24", "O -9.17 -4.76 9.95", "P -7.86 -4.15 10.44", "O -7.41 -2.79 9.94", "O -6.64 -5.19 10.11", "C -7.90 -4.05 12.24", "C -8.83 -4.75 13.03", "F -9.75 -5.58 12.47", "C -8.87 -4.63 14.42", "F -9.79 -5.32 15.13", "C -7.96 -3.80 15.07", "F -7.99 -3.67 16.40", "C -7.01 -3.11 14.32", "F -6.12 -2.31 14.94", "C -6.99 -3.25 12.94", "F -6.02 -2.56 12.28", "H -6.91 -6.15 10.19"]}, "run_times": ["rev-vdW-DF2 relaxation of a molecule in VASP, with the learned potential PET-MAD-S choosing the steps, 3 runs (17 atoms): 539 to 805 s each on 32 vCPUs (AMD EPYC).", "single points of a molecule in VASP, in rev-vdW-DF2, optB88-vdW, BEEF-vdW (17 atoms): 425 s on 32 vCPUs (AMD EPYC).", "single points of a molecule in VASP, in r²SCAN+rVV10 (17 atoms): 292 s on 32 vCPUs (AMD EPYC).", "rev-vdW-DF2 relaxation of a molecule in VASP, with the learned potential PET-MAD-S choosing the steps (2 atoms): 160 s on 8 vCPUs (AMD EPYC).", "single points of a molecule in VASP, in rev-vdW-DF2, optB88-vdW, BEEF-vdW (2 atoms): 206 s on 8 vCPUs (AMD EPYC).", "single points of a molecule in VASP, in r²SCAN+rVV10 (2 atoms): 183 s on 8 vCPUs (AMD EPYC).", "search over packings with the learned potential PET-MAD-S and D3, 15 runs (52 to 72 atoms): 205 to 1,000 s each on 32 vCPUs (AMD EPYC, Intel Xeon).", "rev-vdW-DF2 relaxation in VASP, with the learned potential PET-MAD-S choosing the steps, 9 runs (60 to 72 atoms): 1,266 to 5,491 s each on 32 vCPUs (AMD EPYC, Intel Xeon).", "rev-vdW-DF2 relaxation in VASP, with the learned potential PET-MAD-S choosing the steps, 16 runs (20 to 40 atoms): 850 to 3,981 s each on 16 vCPUs (AMD EPYC, Intel Xeon).", "single points in VASP, in rev-vdW-DF2, optB88-vdW, BEEF-vdW, 7 runs (60 to 72 atoms): 3,100 to 6,259 s each on 32 vCPUs (AMD EPYC).", "single points in VASP, in rev-vdW-DF2, optB88-vdW, BEEF-vdW, 7 runs (28 to 40 atoms): 3,487 to 5,709 s each on 16 vCPUs (AMD EPYC).", "single points in VASP, in r²SCAN+rVV10, 6 runs (28 to 72 atoms): 4,314 to 14,574 s each on 32 vCPUs (AMD EPYC, Intel Xeon).", "single points in VASP, in rev-vdW-DF2, with spin, 3 runs (60 to 72 atoms): 606 to 1,292 s each on 32 vCPUs (AMD EPYC, Intel Xeon).", "search over packings with the learned potential PET-MAD-S and D3, 7 runs (32 to 36 atoms): 219 to 327 s each on 16 vCPUs (AMD EPYC, Intel Xeon)."]}